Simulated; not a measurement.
{"formula": "LaH2At", "space_group": "Pmmn", "property": "relaxed structure and formation energy", "method": {"name": "r²SCAN", "program": "our DFT code", "known_error": "On compounds other than oxides and halides in our tests, it missed measured formation enthalpies by 0.06 eV per atom and volumes by 1.6% on average."}, "notes": ["A learned potential took the relaxation's first steps, and DFT finished it. No distortion of lower symmetry was looked for, except any that an order of spins or orbitals brings, so the crystal may be unstable against one.", "The values with spin–orbit coupling rest on a further run, with no atom moved. All the others leave it out. In our tests on six compounds, our DFT code and VASP differed by 0.01 eV per atom on average in the coupling's effect on the formation energy.", "The hull is built from a list of measured and predicted phases of these elements, in the same method. Most of those were relaxed by a learned potential and then loosely by DFT, which in a few left the potential's cell as it was.", "The formation energy leaves out zero-point energy, which matters with so much hydrogen.", "Our list of phases has no other structure of this formula, so none was compared.", "Nearly all the compounds of At from which the hull is built are copies of like elements' compounds, so a missing competing phase is likelier than usual.", "Spin–orbit coupling, left out unless a result names it, is strong in At. In our r²SCAN tests it raised four astatides' formation energies by 0.2 eV per At atom, lowered KAtF₄'s by as much, and narrowed the astatides' gaps by up to 0.9 eV.", "Astatine has no stable isotope, so this crystal is radioactive.", "The gap in r²SCAN is typically 20 to 30% too narrow, by our tests.", "With spin–orbit coupling a gap in r²SCAN is usually too narrow, so it needn't be nearer the real one than the gap without."], "structure": {"origin_choice": 2, "cell": {"a": 4.115, "b": 6.48, "c": 5.988}, "sites": [["La", "2a", 0.25, 0.25, 0.1123], ["H", "4e", 0.25, 0.5591, 0.9108], ["At", "2b", 0.25, 0.75, 0.3927]], "relaxed_in": "r²SCAN", "before_relaxation": {"source": "a guess, made by putting other elements into another crystal's structure, with its cell estimated from like compounds, by learned potentials and a fit to DFT's volumes", "space_group": "Pmmn", "origin_choice": 2, "cell": {"a": 4.15, "b": 6.527, "c": 5.974}, "sites": [["La", "2a", 0.25, 0.25, 0.1129], ["H", "4e", 0.25, 0.56, 0.9103], ["At", "2b", 0.25, 0.75, 0.3946]]}}, "values": {"formation_energy_eV_per_atom": -0.976, "energy_above_hull_meV_per_atom": 24, "band_gap_eV": 2.5, "gap_is_direct": false, "least_direct_gap_eV": 2.78, "density_g_per_cm3": 7.3, "volume_Å3_per_atom": 19.96, "magnetic_order": "none", "formation_energy_with_spin_orbit_eV_per_atom": -0.927, "band_gap_with_spin_orbit_eV": 1.8, "least_direct_gap_with_spin_orbit_eV": 2.2, "dimensions_of_bonding": 3, "is_polar": false, "nearest_neighbours_Å": {"La–H": 2.34, "H–At": 3.14}, "neighbours": {"La": "6 H (2 at 2.34 and 4 at 2.40 Å) and 6 At (2 at 3.61, 2 at 3.65 and 2 at 3.66 Å) [LaH₆At₆ icosahedron]", "H": "3 La (1 at 2.34 and 2 at 2.40 Å)", "At": "2 H at 3.14 Å (46° apart) and 6 La (2 at 3.61, 2 at 3.65 and 2 at 3.66 Å)"}, "lowest_mixture_of_other_formulas": [{"formula": "LaHAt2", "space_group": "P6_3/mmc", "share_of_atoms": 0.5, "formation_energy_eV_per_atom": -1.318, "structure_is_by_analogy": true}, {"formula": "LaH3", "space_group": "P6_3cm", "share_of_atoms": 0.5, "formation_energy_eV_per_atom": -0.683, "structure_is_by_analogy": true}], "energy_above_that_mixture_meV_per_atom": 24}, "notes_on_the_results": {"notes": ["Through its 6 H, La shares edges with 6 La. That count leaves out At.", "The formation energy is relative to double hcp La, H₂ molecules and solid At₂ (a calculated form, as the solid has never been made).", "The relaxed crystal is itself among the listed phases, one built by analogy with a form of LaH₂I.", "No moments survive from a start with parallel spins.", "The band gap is indirect, from Γ to a point near k = (0.48, 0, 0.5). The least direct gap lies at a point near k = (0.46, 0, 0.5). Here k is in the reciprocal axes of the conventional cell."]}, "run_times": {"relaxation_and_ground_state": ["The learned potential PET-MAD, first guess at the structure, which DFT may not use (8 atoms): 13 s on 4 vCPUs (Intel Xeon).", "Our DFT code, r²SCAN single point, 3 runs (8 atoms): from 4 s (54 k-points) to 18 s (60 k-points, spin-polarised) on 4 vCPUs (Intel Xeon), summing to 37 s.", "Our DFT code, r²SCAN relaxation (8 atoms, 60 k-points, 9 steps): 29 s on 4 vCPUs (Intel Xeon).", "Our DFT code, r²SCAN single point with band energies, 4 runs (8 atoms, 60 k-points): from 5 s (bands at 14 k-points) to 12 s (bands at 88 k-points) on 4 vCPUs (Intel Xeon), summing to 34 s.", "Our DFT code, r²SCAN+SOC single point with band energies (8 atoms, 54 k-points, bands at 14 k-points): 33 s on 4 vCPUs (Intel Xeon).", "Our DFT code, r²SCAN+SOC single point with band energies (8 atoms, 54 k-points, with a search for the band edges over many further k-points): 94 s on 16 vCPUs (Intel Xeon).", "Together these used 35 vCPU-minutes."]}}